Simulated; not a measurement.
{"material": "P-3m1 SrMg₂N₂(0001) on Fd-3m Ag₂MoO₄(111)", "family": "junctions of semiconductors and insulators", "design": {"substrate": "Ag2MoO4", "film": "SrMg2N2", "fit": 1}, "method": "One abrupt interface between two stoichiometric slabs in vacuum, at 0 K, with the film strained to the substrate. Indices are on the axes of each space group's standard setting. Each crystal was relaxed beforehand in r²SCAN+rVV10 in VASP. The learned potential PET-MAD ranked its faces and endings, and with D3 chose the arrangement, and but for magnetic metals and some other magnets set the film's thinning and inner displacements and each slab's far face, which DFT holds as they are. r²SCAN+rVV10 in our DFT code (PAW, 480 eV, dipole correction) relaxed up to 6 Å on each side of the interface, and the same atoms of each slab alone, for up to three pairs of endings. The values are those of the pair with the highest work of separation less the cost of its two cuts, which is the potential's less what the bare slabs gain in DFT. Band edges are those of the unstrained bulk crystals in HSE06, plus any spin–orbit shift from r²SCAN in VASP, lined up by the atoms' potentials in each slab's middle, and followed to the interface along any field there.", "check_against_measurements": {"summary": "The valence offsets were compared with published measurements on 103 pairs, whatever face was measured, and the conduction offsets on 40, many of them derived from measured gaps. They were 0.91 and 0.93 eV off (root mean square). Half of the valence offsets were within 0.38 eV, but 19 missed by over 1 eV, and the worst by 3.9 eV. Sorted afterwards, those with a face that is said to be made neutral by a partly filled plane, or with a warning of a field, did no better than predicting no change, and those with a gap of over 6 eV were about 1.2 eV off. The work and the dipole are unchecked. About a fifth of the library was added after this comparison: most of its magnets, ordered alloys and semimetals, every crystal of over 24 atoms, and those with Pr, Nd or a noble gas.", "properties": {"valence offset": {"bar": "missed, with a mean error in a change of 0.92 eV, against a bar of 0.35 and 1.76 for predicting no change", "least_change_taken_as_resolved": "0.95 eV"}, "conduction offset": {"bar": "missed, with a mean error in a change of 0.70 eV, against a bar of 0.35 and 1.42 for predicting no change", "least_change_taken_as_resolved": "0.95 eV"}}}, "known_limit": "Our DFT code often warns that a k-mesh, which is shifted off Γ, lacks the crystal's symmetry. For 107 bulk crystals with that warning, the HSE06 gaps were within 0.1 eV of VASP's. Its effect on the slabs is untested.", "warnings": ["Nothing tests how far the two crystals would react in time, or whether this interface could be grown. Other faces, endings or oxygen contents can give very different values."], "caution": "Some of these results are doubtful; see the notes after them.", "substrate": {"formula": "Ag2MoO4", "space_group": "Fd-3m", "lattice_lengths_A": [9.24, 9.24, 9.24], "face": "(111)", "cells_in_the_ending": 2, "outer_planes_before_relaxing": "Ag₃, O₈ at 1.4 Å, Mo₂ at 2.0 Å, Ag₂ at 2.7 Å", "on_the_relaxed_bare_face": "each element's outermost atom lies at a depth of 0.0 Å for O, 0.4 Å for Ag and 1.4 Å for Mo", "hse06_gap_eV": 3.5, "r2scan_rvv10_gap_without_spin_orbit_coupling_eV": 2.34, "spin_orbit_coupling_included": true, "bare_ionisation_energy_eV": 6.77, "bare_electron_affinity_eV": 3.28}, "film": {"formula": "SrMg2N2", "space_group": "P-3m1", "lattice_lengths_A": [3.603, 3.603, 6.334], "face": "(0001)", "cells_in_the_ending": 1, "outer_planes_before_relaxing": "Mg, N at 0.6 Å, Sr at 2.3 Å", "on_the_relaxed_bare_face": "each element's outermost atom lies at a depth of 0.0 Å for Mg, 0.6 Å for N and 2.3 Å for Sr", "note": "The lattice lengths are the unstrained crystal's, and the bare levels the strained film's.", "hse06_gap_eV": 2.95, "r2scan_rvv10_gap_without_spin_orbit_coupling_eV": 2.42, "spin_orbit_coupling_included": true, "bare_ionisation_energy_eV": 4.36, "bare_electron_affinity_eV": 1.41}, "fit": "6 cells of SrMg₂N₂(0001) on 2 of Ag₂MoO₄(111), with [1-100] along [1-10], in 73.9 Å² and 202 atoms; the film is strained by +4.7% and +4.7% in the plane and −2.3% along its normal", "values": {"valence_offset_eV": 2.24, "conduction_offset_eV": 1.69, "work_of_separation_J_per_m2": 1.89, "shortest_distance_across_A": 2.0, "interface_dipole_eV": -0.18, "alignment": "staggered (type II), with the lower conduction edge in Ag₂MoO₄ and the higher valence edge in SrMg₂N₂"}, "standard_errors": {}, "definitions": {"valence_offset_eV": "The film's valence edge less the substrate's.", "conduction_offset_eV": "The film's conduction edge less the substrate's.", "work_of_separation_J_per_m2": "The energy to part the interface into two relaxed slabs, with the film still strained.", "shortest_distance_across_A": "The shortest distance between an atom of the substrate and one of the film.", "interface_dipole_eV": "How far joining raises the film's levels against the substrate's, from where a common vacuum level puts them."}, "search": ["the learned potential PET-MAD, with D3's dispersion, relaxed 30 placings of 2 pairs of endings, and has a work of separation of 2.06 J/m² for this one", "Ag₂MoO₄(111) is made neutral by a partly filled outer plane, and ends, before relaxing and in 2 cells of its face, in Ag₃, O₈ at 1.4 Å, Mo₂ at 2.0 Å, Ag₂ at 2.7 Å", "SrMg₂N₂ ends, before relaxing and in one cell of its face, in Mg, N at 0.6 Å, Sr at 2.3 Å"], "other_endings": ["in the same DFT with Ag₂MoO₄ ending in O₂, Ag at 1.1 Å, Mo₂ at 1.8 Å, O₆ at 2.4 Å, which ranks 0.95 J/m² behind: valence offset +1.74 eV, conduction offset +1.19 eV, dipole −2.04 eV and work of separation 0.97 J/m², with a bare ionisation energy of 8.14 eV for Ag₂MoO₄ and N–Ag nearest across (its joined cell's furthest atom, of Ag, moved 2.41 Å; less sure, for a field in a slab, next to no gap in the joined cell, a rearranged joined cell and the start of a reaction or of mixing)"], "bonding": "shortest distance across 2.00 Å (N–Ag, the film's atom first); contacts within 1.17 times their covalent radii and 0.7 Å of both atoms' shortest: N–Ag 4.1 per nm² at 2.00–2.05 Å, Mg–O 10.8 per nm² at 2.10–2.29 Å, Mg–Ag 5.4 per nm² at 2.57–2.63 Å", "structure": {"cell_A": [[-3.267, 5.658, 0.0], [-9.8, -5.658, 0.0], [0.0, 0.0, 53.76]], "symbols": "Ag Ag Ag O O O O O O O O Mo Mo Ag Ag Mo Mo O O O O O O O O Ag Ag Ag Ag Ag Ag O O O O O O O O Mo Mo Ag Ag Mo Mo O O O O O O O O Ag Ag Ag Ag Ag Ag O O O O O O O O Mo Mo Ag Ag Mo Mo O O O O O O O O Ag Ag Ag Ag Ag Ag O O O O O O O O Mo Mo Ag Ag Mo Mo O O O O O O O O Ag Ag Ag Mg N Sr N Mg Mg N Sr N Mg Mg N Sr N Mg Mg N Sr N Mg Mg N Sr N Mg Mg N Sr N Mg Mg N Sr N Mg Mg N Sr N Mg Mg N Sr N Mg Mg N Sr N Mg Mg N Sr N Mg Mg N Sr N Mg Mg N Sr N Mg Mg N Sr N Mg Mg N Sr N Mg Mg N Sr N Mg Mg N Sr N Mg Mg N Sr N Mg", "substrate_atoms": 112, "positions_from_the_learned_potential_A": [[-4.5, -1.57, 7.89], [-4.54, 4.91, 7.62], [-11.58, -1.03, 7.88], [-8.28, 1.3, 8.92], [-11.13, 0.97, 8.6], [-6.6, -2.03, 8.56], [-1.97, 1.0, 8.51], [-4.78, 0.67, 8.1], [-3.35, 3.17, 7.34], [-5.9, 3.32, 8.83], [-9.81, -1.98, 8.94], [-6.56, -3.66, 9.27], [-3.54, 1.83, 8.56], [-9.8, -5.32, 9.93], [-6.61, -0.05, 9.8], [-6.12, 3.53, 10.59], [-9.91, -1.84, 10.67], [-6.74, -3.55, 11.05], [-3.74, 2.32, 10.23], [-4.38, -1.29, 10.88], [-4.89, 4.62, 11.28], [-6.28, 1.93, 11.39], [-11.4, -0.95, 11.14], [-8.48, -0.96, 11.25], [-9.98, -3.5, 11.36], [-1.73, 0.95, 12.58], [-8.16, -4.69, 12.61], [-3.2, 3.48, 12.51], [-8.26, 1.03, 12.52], [-4.66, 0.81, 12.46], [-6.47, -1.68, 12.46], [-5.08, 2.93, 13.96], [-4.72, -2.73, 13.96], [-3.27, -0.21, 13.96], [-8.35, -2.73, 13.96], [-11.25, -2.73, 13.96], [-9.8, -0.21, 13.96], [-0.0, 0.0, 14.11], [-6.53, 0.0, 14.11], [-3.27, -1.89, 14.56], [-9.8, -1.89, 14.56], [-6.53, -3.77, 15.22], [-3.27, 1.89, 15.22], [-0.0, 0.0, 15.89], [-6.53, 0.0, 15.89], [-3.27, -1.89, 16.34], [-9.8, -1.89, 16.34], [-1.45, 0.84, 16.48], [-8.35, -4.82, 16.48], [-3.27, 3.98, 16.48], [-7.99, 0.84, 16.48], [-5.08, 0.84, 16.48], [-6.53, -1.68, 16.48], [-8.17, -2.83, 17.89], [-8.17, 2.83, 17.89], [-9.8, 0.0, 17.89], [-4.9, 2.83, 17.89], [-1.63, 2.83, 17.89], [-3.27, 0.0, 17.89], [-11.61, -0.84, 19.3], [-1.45, -0.84, 19.3], [-9.8, -3.98, 19.3], [-5.08, -0.84, 19.3], [-7.99, -0.84, 19.3], [-6.53, 1.68, 19.3], [-6.53, -3.77, 19.44], [-3.27, 1.89, 19.44], [-0.0, 0.0, 19.89], [-6.53, 0.0, 19.89], [-3.27, -1.89, 20.56], [-9.8, -1.89, 20.56], [-6.53, -3.77, 21.22], [-3.27, 1.89, 21.22], [-0.0, 0.0, 21.67], [-6.53, 0.0, 21.67], [-7.99, -2.93, 21.82], [-5.08, -2.93, 21.82], [-9.8, 0.21, 21.82], [-4.72, 2.73, 21.82], [-1.81, 2.73, 21.82], [-3.27, 0.21, 21.82], [-4.9, -1.11, 23.19], [-1.67, -0.85, 23.16], [-6.64, 1.81, 23.17], [-11.38, -0.77, 23.26], [-8.15, -0.98, 23.19], [-9.88, -3.88, 23.23], [-8.19, 1.55, 25.17], [-10.78, 0.39, 25.57], [-7.17, -2.45, 24.9], [-1.95, 1.1, 25.22], [-4.59, 0.93, 24.14], [-3.18, 3.54, 24.36], [-5.94, 3.43, 24.84], [-9.9, -2.08, 24.77], [-9.8, 1.86, 25.84], [-3.49, 1.95, 25.08], [-9.79, -5.63, 25.52], [-6.69, -0.11, 25.44], [-6.44, 3.69, 26.52], [-9.81, -1.97, 26.55], [-6.42, -3.24, 27.56], [-4.3, 2.18, 26.65], [-4.71, -1.07, 26.37], [-2.06, -0.91, 27.4], [-6.85, 2.29, 27.61], [-11.41, -1.93, 27.3], [-8.75, -0.68, 27.23], [-9.09, -3.53, 27.12], [-9.42, -5.35, 28.4], [-3.42, 1.47, 28.39], [-5.82, -0.62, 28.19], [-6.29, -0.42, 46.42], [-5.2, 1.46, 45.86], [-4.1, -0.42, 44.14], [-6.28, -0.42, 42.4], [-5.19, 1.47, 41.85], [-6.28, -0.42, 40.25], [-5.19, 1.47, 39.69], [-4.11, -0.42, 37.96], [-6.28, -0.42, 36.22], [-5.19, 1.47, 35.66], [-6.25, -0.42, 34.07], [-5.19, 1.45, 33.52], [-4.18, -0.4, 31.58], [-6.59, -0.06, 30.02], [-5.81, 1.75, 29.31], [-9.55, -2.31, 46.42], [-8.46, -0.42, 45.86], [-7.37, -2.3, 44.14], [-9.55, -2.31, 42.4], [-8.46, -0.42, 41.85], [-9.55, -2.31, 40.25], [-8.46, -0.42, 39.69], [-7.37, -2.31, 37.96], [-9.55, -2.31, 36.22], [-8.46, -0.42, 35.66], [-9.58, -2.3, 34.03], [-8.47, -0.41, 33.54], [-7.36, -2.21, 31.77], [-9.44, -2.14, 30.07], [-8.66, -0.28, 29.33], [-9.55, 1.46, 46.42], [-5.2, -2.31, 45.86], [-7.37, 1.47, 44.14], [-9.55, 1.47, 42.4], [-5.19, -2.31, 41.85], [-9.55, 1.47, 40.25], [-5.19, -2.31, 39.69], [-7.37, 1.47, 37.96], [-9.55, 1.47, 36.22], [-5.19, -2.31, 35.66], [-9.59, 1.46, 34.06], [-5.22, -2.29, 33.54], [-7.46, 1.5, 31.9], [-9.59, 1.53, 30.23], [-8.29, 2.73, 29.19], [-3.02, 1.46, 46.42], [-11.73, -2.31, 45.86], [-10.63, -4.19, 44.14], [-3.01, 1.47, 42.4], [-11.73, -2.31, 41.85], [-3.02, 1.47, 40.25], [-11.73, -2.31, 39.69], [-10.64, -4.19, 37.96], [-3.02, 1.47, 36.22], [-11.73, -2.31, 35.66], [-2.97, 1.42, 34.03], [-11.73, -2.31, 33.53], [-10.44, -4.26, 31.63], [-2.63, 1.27, 30.21], [-11.49, -2.31, 29.38], [-12.82, -0.42, 46.42], [-8.46, -4.19, 45.86], [-10.63, -0.42, 44.14], [-12.81, -0.42, 42.4], [-8.46, -4.19, 41.85], [-12.82, -0.42, 40.25], [-8.46, -4.19, 39.69], [-10.64, -0.42, 37.96], [-12.82, -0.42, 36.22], [-8.46, -4.19, 35.66], [-3.02, 5.22, 34.05], [-8.46, -4.19, 33.52], [-10.68, -0.36, 31.67], [-3.1, 4.81, 30.11], [-7.93, -3.32, 29.04], [-6.29, 3.35, 46.42], [-1.93, -0.42, 45.86], [-4.1, 3.35, 44.14], [-6.28, 3.35, 42.4], [-1.93, -0.42, 41.85], [-6.28, 3.35, 40.25], [-1.93, -0.42, 39.69], [-4.11, 3.35, 37.96], [-6.28, 3.35, 36.22], [-1.93, -0.42, 35.66], [-6.28, 3.4, 34.03], [-1.89, -0.43, 33.54], [-4.05, 3.22, 31.78], [-6.42, 3.37, 30.3], [-1.92, -0.73, 29.5]], "relaxed_positions_A": [[-4.5, -1.57, 7.89], [-4.54, 4.91, 7.62], [-11.58, -1.03, 7.88], [-8.28, 1.3, 8.92], [-11.13, 0.97, 8.6], [-6.6, -2.03, 8.56], [-1.97, 1.0, 8.51], [-4.78, 0.67, 8.1], [-3.35, 3.17, 7.34], [-5.9, 3.32, 8.83], [-9.81, -1.98, 8.94], [-6.56, -3.66, 9.27], [-3.54, 1.83, 8.56], [-9.8, -5.32, 9.93], [-6.61, -0.05, 9.8], [-6.12, 3.53, 10.59], [-9.91, -1.84, 10.67], [-6.74, -3.55, 11.05], [-3.74, 2.32, 10.23], [-4.38, -1.29, 10.88], [-4.89, 4.62, 11.28], [-6.28, 1.93, 11.39], [-11.4, -0.95, 11.14], [-8.48, -0.96, 11.25], [-9.98, -3.5, 11.36], [-1.73, 0.95, 12.58], [-8.16, -4.69, 12.61], [-3.2, 3.48, 12.51], [-8.26, 1.03, 12.52], [-4.66, 0.81, 12.46], [-6.47, -1.68, 12.46], [-5.08, 2.93, 13.96], [-4.72, -2.73, 13.96], [-3.27, -0.21, 13.96], [-8.35, -2.73, 13.96], [-11.25, -2.73, 13.96], [-9.8, -0.21, 13.96], [0.0, 0.0, 14.11], [-6.53, 0.0, 14.11], [-3.27, -1.89, 14.56], [-9.8, -1.89, 14.56], [-6.53, -3.77, 15.22], [-3.27, 1.89, 15.22], [0.0, 0.0, 15.89], [-6.53, 0.0, 15.89], [-3.27, -1.89, 16.34], [-9.8, -1.89, 16.34], [-1.45, 0.84, 16.48], [-8.35, -4.82, 16.48], [-3.27, 3.98, 16.48], [-7.99, 0.84, 16.48], [-5.08, 0.84, 16.48], [-6.53, -1.68, 16.48], [-8.17, -2.83, 17.89], [-8.17, 2.83, 17.89], [-9.8, 0.0, 17.89], [-4.9, 2.83, 17.89], [-1.63, 2.83, 17.89], [-3.27, 0.0, 17.89], [-11.61, -0.84, 19.3], [-1.45, -0.84, 19.3], [-9.8, -3.98, 19.3], [-5.08, -0.84, 19.3], [-7.99, -0.84, 19.3], [-6.53, 1.68, 19.3], [-6.53, -3.77, 19.44], [-3.27, 1.89, 19.44], [0.0, 0.0, 19.89], [-6.53, 0.0, 19.89], [-3.27, -1.89, 20.56], [-9.8, -1.89, 20.56], [-6.53, -3.77, 21.22], [-3.27, 1.89, 21.22], [0.0, 0.0, 21.67], [-6.53, 0.0, 21.67], [-7.99, -2.93, 21.82], [-5.08, -2.93, 21.82], [-9.8, 0.21, 21.82], [-4.72, 2.73, 21.82], [-1.81, 2.73, 21.82], [-3.27, 0.21, 21.82], [-4.91, -1.17, 23.3], [-1.71, -0.84, 23.2], [-6.63, 1.76, 23.2], [-11.37, -0.79, 23.31], [-8.21, -0.95, 23.26], [-9.89, -3.95, 23.33], [-8.23, 1.46, 25.01], [-10.92, 0.53, 25.32], [-7.03, -2.33, 24.77], [-1.95, 1.12, 25.17], [-4.58, 0.89, 24.11], [-3.21, 3.54, 24.3], [-5.96, 3.39, 24.79], [-9.87, -2.11, 24.77], [-9.81, 1.89, 25.69], [-3.51, 1.95, 25.05], [-9.88, -5.82, 25.8], [-6.73, -0.08, 25.68], [-6.39, 3.62, 26.5], [-9.82, -2.03, 26.56], [-6.41, -3.28, 27.4], [-4.37, 2.22, 26.59], [-4.65, -1.12, 26.35], [-2.02, -0.95, 27.36], [-6.85, 2.22, 27.55], [-11.46, -2.01, 27.23], [-8.86, -0.65, 27.14], [-9.05, -3.55, 27.12], [-9.38, -5.27, 28.49], [-3.4, 1.46, 28.28], [-5.67, -0.64, 28.19], [-6.27, -0.42, 46.38], [-5.18, 1.46, 45.82], [-4.09, -0.42, 44.09], [-6.27, -0.42, 42.36], [-5.18, 1.47, 41.8], [-6.27, -0.42, 40.21], [-5.18, 1.47, 39.65], [-4.09, -0.42, 37.91], [-6.27, -0.42, 36.18], [-5.18, 1.47, 35.62], [-6.24, -0.42, 34.04], [-5.18, 1.45, 33.46], [-4.15, -0.41, 31.59], [-6.59, -0.06, 29.93], [-5.75, 1.75, 29.28], [-9.54, -2.31, 46.38], [-8.45, -0.42, 45.82], [-7.35, -2.3, 44.09], [-9.53, -2.31, 42.36], [-8.45, -0.42, 41.8], [-9.53, -2.31, 40.21], [-8.44, -0.42, 39.65], [-7.36, -2.31, 37.91], [-9.54, -2.31, 36.18], [-8.45, -0.42, 35.62], [-9.56, -2.29, 34.0], [-8.45, -0.41, 33.47], [-7.36, -2.22, 31.74], [-9.42, -2.13, 29.94], [-8.67, -0.25, 29.27], [-9.54, 1.46, 46.38], [-5.18, -2.31, 45.82], [-7.35, 1.47, 44.09], [-9.53, 1.47, 42.36], [-5.18, -2.3, 41.8], [-9.53, 1.47, 40.21], [-5.18, -2.3, 39.65], [-7.36, 1.47, 37.91], [-9.54, 1.47, 36.18], [-5.18, -2.3, 35.62], [-9.58, 1.46, 34.03], [-5.2, -2.28, 33.47], [-7.44, 1.5, 31.87], [-9.57, 1.54, 30.14], [-8.21, 2.7, 29.14], [-3.0, 1.46, 46.38], [-11.71, -2.31, 45.82], [-10.62, -4.19, 44.09], [-3.0, 1.47, 42.36], [-11.71, -2.3, 41.8], [-3.0, 1.47, 40.21], [-11.71, -2.3, 39.65], [-10.62, -4.19, 37.91], [-3.0, 1.47, 36.18], [-11.71, -2.3, 35.62], [-2.96, 1.43, 34.0], [-11.71, -2.32, 33.46], [-10.47, -4.25, 31.65], [-2.58, 1.27, 30.1], [-11.48, -2.33, 29.35], [-12.8, -0.42, 46.38], [-8.45, -4.19, 45.82], [-10.62, -0.42, 44.09], [-12.8, -0.42, 42.36], [-8.45, -4.19, 41.8], [-12.8, -0.42, 40.21], [-8.44, -4.19, 39.65], [-10.62, -0.42, 37.91], [-12.8, -0.42, 36.18], [-8.45, -4.19, 35.62], [-3.0, 5.23, 34.02], [-8.44, -4.18, 33.45], [-10.66, -0.35, 31.64], [-3.09, 4.78, 30.08], [-7.85, -3.26, 28.98], [-6.27, 3.35, 46.38], [-1.91, -0.42, 45.82], [-4.09, 3.36, 44.09], [-6.27, 3.35, 42.36], [-1.91, -0.42, 41.8], [-6.27, 3.35, 40.21], [-1.91, -0.42, 39.65], [-4.09, 3.35, 37.91], [-6.27, 3.35, 36.18], [-1.91, -0.42, 35.62], [-6.27, 3.4, 34.01], [-1.89, -0.43, 33.46], [-4.05, 3.24, 31.78], [-6.42, 3.37, 30.21], [-1.91, -0.75, 29.44]], "largest_force_eV_per_A": 0.042}, "notes_on_the_results": {"warnings": ["The slab of Ag₂MoO₄ carries a field, by which its levels are put 0.14 eV lower at the interface than in its middle. The values are less sure for that.", "Ag₂MoO₄'s bare levels, and so the dipole, are those of its partly filled plane, and may be far from a real surface's. So may the line-up, where the crystals hardly bond.", "The joined cell has rearranged, moving an atom of Ag in Ag₂MoO₄ by 2.3 Å, and another search could end elsewhere.", "Alone, the slab of Ag₂MoO₄ has rearranged, moving an atom of Ag by 3.0 Å. Its bare levels are that slab's, and the work is measured against it."]}, "run_times": ["structure search with the learned potential PET-MAD and D3 (202 atoms): 782 s on 16 vCPUs (AMD EPYC).", "r²SCAN+rVV10 potentials and edges of a bulk crystal in our DFT code, 2 runs (5 to 14 atoms): 6 to 8 s each on 16 vCPUs (AMD EPYC, Intel Xeon).", "HSE06 band edges of a bulk crystal in our DFT code, 2 runs (5 to 14 atoms): 9 to 13 s each on 16 vCPUs (AMD EPYC, Intel Xeon).", "r²SCAN+rVV10 relaxation of a slab in our DFT code, 5 runs (90 to 202 atoms): 59 to 2,776 s each on 16 vCPUs (AMD EPYC, Intel Xeon).", "r²SCAN+rVV10 single point of a slab in our DFT code, 5 runs (90 to 202 atoms): 35 to 780 s each on 16 vCPUs (AMD EPYC, Intel Xeon)."]}